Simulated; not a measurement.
{"material": "P2₁/c La₂SiO₅(010) on R-3m AgScO₂(01-12)", "family": "junctions of semiconductors and insulators", "design": {"substrate": "AgScO2", "film": "La2SiO5", "fit": 1}, "method": "One abrupt interface between two stoichiometric slabs in vacuum, at 0 K, with the film strained to the substrate. Indices are on the axes of each space group's standard setting. Each crystal was relaxed beforehand in r²SCAN+rVV10 in VASP. The learned potential PET-MAD ranked its faces and endings, and with D3 chose the arrangement, and but for magnetic metals and some other magnets set the film's thinning and inner displacements and each slab's far face, which DFT holds as they are. r²SCAN+rVV10 in our DFT code (PAW, 480 eV, dipole correction) relaxed up to 6 Å on each side of the interface, and the same atoms of each slab alone, for up to three pairs of endings. The values are those of the pair with the highest work of separation less the cost of its two cuts, which is the potential's less what the bare slabs gain in DFT. Band edges are those of the unstrained bulk crystals in HSE06, plus any spin–orbit shift from r²SCAN in VASP, lined up by the atoms' potentials in each slab's middle, and followed to the interface along any field there.", "check_against_measurements": {"summary": "The valence offsets were compared with published measurements on 103 pairs, whatever face was measured, and the conduction offsets on 40, many of them derived from measured gaps. They were 0.91 and 0.93 eV off (root mean square). Half of the valence offsets were within 0.38 eV, but 19 missed by over 1 eV, and the worst by 3.9 eV. Sorted afterwards, those with a face that is said to be made neutral by a partly filled plane, or with a warning of a field, did no better than predicting no change, and those with a gap of over 6 eV were about 1.2 eV off. The work and the dipole are unchecked. About a fifth of the library was added after this comparison: most of its magnets, ordered alloys and semimetals, every crystal of over 24 atoms, and those with Pr, Nd or a noble gas.", "properties": {"valence offset": {"bar": "missed, with a mean error in a change of 0.92 eV, against a bar of 0.35 and 1.76 for predicting no change", "least_change_taken_as_resolved": "0.95 eV"}, "conduction offset": {"bar": "missed, with a mean error in a change of 0.70 eV, against a bar of 0.35 and 1.42 for predicting no change", "least_change_taken_as_resolved": "0.95 eV"}}}, "known_limit": "Our DFT code often warns that a k-mesh, which is shifted off Γ, lacks the crystal's symmetry. For 107 bulk crystals with that warning, the HSE06 gaps were within 0.1 eV of VASP's. Its effect on the slabs is untested.", "warnings": ["Only those faces of La₂SiO₅ that have small cells were tried, so it may have one of lower energy.", "Nothing tests whether the two crystals would react, or whether this interface could be grown. Other faces, endings or oxygen contents can give very different values."], "substrate": {"formula": "AgScO2", "space_group": "R-3m", "lattice_lengths_A": [3.199, 3.199, 18.572], "face": "(01-12)", "cells_in_the_ending": 1, "outer_planes_before_relaxing": "O, AgSc at 0.6 Å, O at 1.2 Å, O at 2.7 Å", "hse06_gap_eV": 3.52, "r2scan_rvv10_gap_without_spin_orbit_coupling_eV": 2.52, "spin_orbit_coupling_included": true, "bare_ionisation_energy_eV": 6.1, "bare_electron_affinity_eV": 2.58}, "film": {"formula": "La2SiO5", "space_group": "P2_1/c", "lattice_lengths_A": [9.279, 7.502, 7.012], "face": "(010)", "cells_in_the_ending": 1, "outer_planes_before_relaxing": "O, La₂O₂ at 0.8 Å, SiO at 1.3 Å, O at 1.6 Å", "note": "The lattice lengths are the unstrained crystal's, and the bare levels the strained film's.", "hse06_gap_eV": 6.24, "r2scan_rvv10_gap_without_spin_orbit_coupling_eV": 5.07, "spin_orbit_coupling_included": true, "bare_ionisation_energy_eV": 6.93, "bare_electron_affinity_eV": 0.69}, "fit": "1 cell of La₂SiO₅(010) on 3 of AgScO₂(01-12), with [001] along [20-2-1], in 62.0 Å² and 164 atoms; the film is strained by +2.9% and −2.2% in the plane and −0.6% along its normal", "values": {"valence_offset_eV": -1.39, "conduction_offset_eV": 1.33, "work_of_separation_J_per_m2": 1.21, "shortest_distance_across_A": 2.14, "interface_dipole_eV": -0.56, "alignment": "straddling (type I), with the lower conduction edge in AgScO₂ and the higher valence edge in AgScO₂"}, "standard_errors": {}, "definitions": {"valence_offset_eV": "The film's valence edge less the substrate's.", "conduction_offset_eV": "The film's conduction edge less the substrate's.", "work_of_separation_J_per_m2": "The energy to part the interface into two relaxed slabs, with the film still strained.", "shortest_distance_across_A": "The shortest distance between an atom of the substrate and one of the film.", "interface_dipole_eV": "How far joining raises the film's levels against the substrate's, from where a common vacuum level puts them."}, "search": ["the learned potential PET-MAD, with D3's dispersion, relaxed 32 placings, and has a work of separation of 1.32 J/m² for this one", "AgScO₂ ends, before relaxing and in one cell of its face, in O, AgSc at 0.6 Å, O at 1.2 Å, O at 2.7 Å", "La₂SiO₅ ends, before relaxing and in one cell of its face, in O, La₂O₂ at 0.8 Å, SiO at 1.3 Å, O at 1.6 Å"], "other_endings": [], "bonding": "shortest distance across 2.14 Å (O–Sc, the film's atom first); contacts within 1.17 times their covalent radii and 0.7 Å of both atoms' shortest: O–Sc 4.8 per nm² at 2.14–2.29 Å, La–O 4.8 per nm² at 2.56–2.67 Å, La–Ag 3.2 per nm² at 3.21–3.23 Å", "structure": {"cell_A": [[3.199, 6.46, 0.0], [-6.399, 6.46, 0.0], [0.0, 0.0, 50.4]], "symbols": "O Ag Sc O O Ag Sc O O Ag Sc O O Ag Sc O O Ag Sc O O Ag Sc O O Ag Sc O O Ag Sc O O Ag Sc O O Ag Sc O O Ag Sc O O Ag Sc O O Ag Sc O O Ag Sc O O Ag Sc O O Ag Sc O O Ag Sc O O Ag Sc O O Ag Sc O O Ag Sc O O Ag Sc O O La O O La Si O O O O Si La O O La O O La O O La Si O O O O Si La O O La O O La O O La Si O O O O Si La O O La O O La O O La Si O O O O Si La O O La O O La O O La Si O O O O Si La O O La O", "substrate_atoms": 84, "positions_from_the_learned_potential_A": [[-3.2, 3.62, 7.01], [-0.0, 8.11, 7.59], [-1.6, 11.14, 7.6], [-3.2, 6.08, 8.04], [-1.6, 10.93, 9.62], [-1.6, 8.95, 10.2], [-3.2, 5.76, 10.12], [-1.6, 6.96, 10.73], [-3.2, 5.27, 12.19], [-3.2, 3.29, 12.78], [-1.6, 6.52, 12.78], [-0.0, 7.77, 13.38], [-4.8, 6.06, 14.85], [-1.6, 10.54, 15.44], [-0.0, 7.31, 15.44], [-1.6, 8.56, 16.03], [-3.2, 6.86, 17.5], [-3.2, 4.88, 18.09], [-1.6, 8.11, 18.09], [-0.0, 9.36, 18.69], [-1.59, 7.68, 20.16], [-4.83, 5.65, 20.72], [-0.0, 8.95, 20.73], [-1.6, 10.15, 21.41], [-3.21, 8.47, 22.83], [-3.33, 6.43, 23.12], [-1.51, 9.7, 23.49], [-3.13, 4.54, 23.98], [-3.2, 10.08, 7.01], [-3.2, 8.11, 7.59], [1.6, 4.68, 7.6], [-3.2, 12.54, 8.04], [1.6, 4.47, 9.62], [-4.8, 8.95, 10.2], [-3.2, 12.22, 10.12], [-4.8, 6.96, 10.73], [-3.2, 11.73, 12.19], [-3.2, 9.75, 12.78], [-4.8, 6.52, 12.78], [-3.2, 7.77, 13.38], [1.6, 6.06, 14.85], [1.6, 4.08, 15.44], [-3.2, 7.31, 15.44], [-4.8, 8.56, 16.03], [0.0, 0.4, 17.5], [-3.2, 11.34, 18.09], [-4.8, 8.11, 18.09], [-3.2, 9.36, 18.69], [-4.79, 7.64, 20.15], [1.63, 5.64, 20.65], [-3.19, 8.9, 20.77], [1.59, 3.67, 21.31], [-0.07, 1.94, 22.76], [-3.18, 12.79, 23.45], [1.53, 3.28, 23.34], [-3.24, 10.72, 24.19], [-0.0, 3.62, 7.01], [-0.0, 1.65, 7.59], [-1.6, 4.68, 7.6], [0.0, 6.08, 8.04], [-1.6, 4.47, 9.62], [-1.6, 2.49, 10.2], [-0.0, 5.76, 10.12], [1.6, 6.96, 10.73], [-0.0, 5.27, 12.19], [-0.0, 3.29, 12.78], [1.6, 6.52, 12.78], [-0.0, 1.31, 13.38], [-1.6, 6.06, 14.85], [-1.6, 4.08, 15.44], [-0.0, 0.85, 15.44], [-1.6, 2.1, 16.03], [0.0, 6.86, 17.5], [-0.0, 4.88, 18.09], [-1.6, 1.65, 18.09], [-0.0, 2.9, 18.69], [1.58, 7.65, 20.14], [-1.59, 5.68, 20.68], [-0.01, 2.4, 20.74], [-1.58, 3.7, 21.31], [0.05, 8.51, 22.78], [0.17, 6.48, 23.03], [-1.58, 3.27, 23.35], [-0.03, 4.62, 23.88], [-5.39, 6.04, 43.39], [2.15, 5.67, 42.34], [-3.01, 4.84, 42.63], [0.05, 6.62, 42.6], [0.25, 8.9, 42.5], [-4.34, 5.68, 42.24], [-0.78, 1.52, 42.07], [1.06, 3.5, 41.78], [-2.07, 11.24, 41.18], [-3.75, 6.89, 41.24], [-0.09, 2.59, 41.06], [-1.46, 5.95, 40.93], [-1.14, 8.47, 40.77], [-1.44, 3.46, 40.67], [-3.41, 9.27, 40.38], [0.57, 1.94, 39.73], [2.17, 5.23, 39.79], [-4.98, 6.08, 39.04], [0.06, 6.6, 38.91], [-2.79, 5.22, 38.87], [0.23, 9.23, 38.84], [1.41, 5.79, 38.49], [-2.1, 10.19, 38.41], [-3.67, 8.16, 38.16], [2.48, 6.69, 37.64], [0.89, 4.66, 37.4], [-2.64, 9.09, 37.32], [-1.39, 5.64, 36.99], [-1.6, 3.17, 36.97], [-1.29, 8.27, 36.93], [0.6, 2.28, 36.76], [-3.36, 9.65, 36.0], [-4.96, 6.42, 36.08], [2.2, 5.51, 35.33], [-2.88, 5.04, 35.16], [-0.0, 6.4, 35.12], [0.21, 8.87, 35.1], [-4.23, 5.86, 34.76], [-0.72, 1.43, 34.69], [0.88, 3.46, 34.46], [-2.08, 11.4, 33.9], [-3.68, 6.97, 33.67], [-0.16, 2.53, 33.6], [-1.41, 5.99, 33.26], [-1.2, 8.46, 33.24], [-1.51, 3.36, 33.2], [-3.4, 9.34, 33.03], [0.57, 1.97, 32.28], [2.17, 5.21, 32.35], [-5.0, 6.11, 31.6], [0.09, 6.58, 31.43], [-2.8, 5.23, 31.39], [0.19, 9.22, 31.37], [1.44, 5.77, 31.04], [-2.09, 10.2, 30.96], [-3.69, 8.18, 30.72], [2.48, 6.69, 30.19], [0.86, 4.68, 29.96], [-2.63, 9.08, 29.88], [-1.46, 5.61, 29.46], [-1.62, 3.14, 29.51], [-1.31, 8.28, 29.37], [0.57, 2.31, 29.4], [-3.47, 9.69, 28.65], [-4.74, 6.4, 28.86], [2.18, 5.57, 27.98], [-2.89, 4.79, 27.64], [-0.08, 6.43, 27.5], [0.24, 8.79, 27.37], [-4.2, 5.79, 27.45], [-0.55, 1.4, 27.25], [0.7, 3.66, 27.21], [-2.22, 11.42, 26.78], [-3.48, 6.9, 26.51], [-0.02, 2.57, 26.22], [-1.49, 5.76, 25.66], [-1.26, 8.46, 25.44], [-1.42, 3.12, 25.59], [-3.24, 9.23, 26.23], [-5.3, 8.66, 25.14]], "relaxed_positions_A": [[-3.2, 3.62, 7.01], [-0.0, 8.11, 7.59], [-1.6, 11.14, 7.6], [-3.2, 6.08, 8.04], [-1.6, 10.93, 9.62], [-1.6, 8.95, 10.2], [-3.2, 5.76, 10.12], [-1.6, 6.96, 10.73], [-3.2, 5.27, 12.19], [-3.2, 3.29, 12.78], [-1.6, 6.52, 12.78], [0.0, 7.77, 13.38], [-4.8, 6.06, 14.85], [-1.6, 10.54, 15.44], [0.0, 7.31, 15.44], [-1.6, 8.56, 16.03], [-3.2, 6.86, 17.5], [-3.2, 4.88, 18.09], [-1.6, 8.11, 18.09], [0.0, 9.36, 18.69], [-1.59, 7.67, 20.15], [-4.83, 5.64, 20.73], [-0.0, 8.95, 20.74], [-1.6, 10.14, 21.41], [-3.21, 8.44, 22.82], [-3.34, 6.41, 23.14], [-1.5, 9.67, 23.51], [-3.12, 4.53, 23.96], [-3.2, 10.08, 7.01], [-3.2, 8.11, 7.59], [1.6, 4.68, 7.6], [-3.2, 12.54, 8.04], [1.6, 4.47, 9.62], [-4.8, 8.95, 10.2], [-3.2, 12.22, 10.12], [-4.8, 6.96, 10.73], [-3.2, 11.73, 12.19], [-3.2, 9.75, 12.78], [-4.8, 6.52, 12.78], [-3.2, 7.77, 13.38], [1.6, 6.06, 14.85], [1.6, 4.08, 15.44], [-3.2, 7.31, 15.44], [-4.8, 8.56, 16.03], [0.0, 0.4, 17.5], [-3.2, 11.34, 18.09], [-4.8, 8.11, 18.09], [-3.2, 9.36, 18.69], [-4.79, 7.62, 20.15], [1.63, 5.63, 20.66], [-3.19, 8.88, 20.78], [1.59, 3.66, 21.31], [-0.07, 1.91, 22.75], [-3.18, 12.77, 23.46], [1.54, 3.26, 23.35], [-3.23, 10.7, 24.17], [-0.0, 3.62, 7.01], [-0.0, 1.65, 7.59], [-1.6, 4.68, 7.6], [0.0, 6.08, 8.04], [-1.6, 4.47, 9.62], [-1.6, 2.49, 10.2], [-0.0, 5.76, 10.12], [1.6, 6.96, 10.73], [0.0, 5.27, 12.19], [0.0, 3.29, 12.78], [1.6, 6.52, 12.78], [0.0, 1.31, 13.38], [-1.6, 6.06, 14.85], [-1.6, 4.08, 15.44], [0.0, 0.85, 15.44], [-1.6, 2.1, 16.03], [0.0, 6.86, 17.5], [0.0, 4.88, 18.09], [-1.6, 1.65, 18.09], [0.0, 2.9, 18.69], [1.58, 7.64, 20.14], [-1.59, 5.67, 20.69], [-0.01, 2.38, 20.74], [-1.58, 3.69, 21.31], [0.06, 8.49, 22.77], [0.19, 6.47, 23.04], [-1.58, 3.25, 23.37], [-0.03, 4.6, 23.86], [-5.39, 6.02, 43.4], [2.14, 5.65, 42.36], [-3.02, 4.82, 42.65], [0.04, 6.6, 42.62], [0.25, 8.88, 42.52], [-4.35, 5.66, 42.25], [-0.79, 1.5, 42.08], [1.05, 3.48, 41.79], [-2.08, 11.22, 41.2], [-3.76, 6.87, 41.26], [-0.09, 2.57, 41.08], [-1.47, 5.93, 40.95], [-1.15, 8.45, 40.78], [-1.45, 3.44, 40.69], [-3.42, 9.25, 40.39], [0.56, 1.92, 39.75], [2.16, 5.21, 39.81], [-4.99, 6.06, 39.06], [0.05, 6.58, 38.93], [-2.8, 5.2, 38.88], [0.22, 9.21, 38.85], [1.4, 5.77, 38.51], [-2.1, 10.17, 38.42], [-3.68, 8.14, 38.18], [2.48, 6.67, 37.65], [0.88, 4.64, 37.41], [-2.64, 9.07, 37.34], [-1.4, 5.62, 37.01], [-1.61, 3.15, 36.99], [-1.29, 8.25, 36.95], [0.59, 2.26, 36.77], [-3.37, 9.63, 36.02], [-4.97, 6.4, 36.1], [2.19, 5.49, 35.35], [-2.89, 5.02, 35.18], [-0.01, 6.38, 35.13], [0.2, 8.85, 35.12], [-4.24, 5.84, 34.78], [-0.72, 1.41, 34.71], [0.88, 3.44, 34.47], [-2.09, 11.38, 33.92], [-3.69, 6.95, 33.69], [-0.17, 2.51, 33.61], [-1.41, 5.97, 33.28], [-1.21, 8.44, 33.25], [-1.52, 3.34, 33.21], [-3.41, 9.32, 33.04], [0.57, 1.95, 32.3], [2.16, 5.19, 32.37], [-5.0, 6.09, 31.62], [0.08, 6.56, 31.45], [-2.8, 5.21, 31.41], [0.18, 9.2, 31.39], [1.43, 5.75, 31.05], [-2.09, 10.18, 30.98], [-3.69, 8.16, 30.74], [2.47, 6.67, 30.2], [0.85, 4.66, 29.96], [-2.63, 9.06, 29.89], [-1.47, 5.6, 29.48], [-1.63, 3.13, 29.52], [-1.32, 8.25, 29.38], [0.57, 2.29, 29.41], [-3.47, 9.66, 28.65], [-4.75, 6.38, 28.85], [2.19, 5.56, 28.0], [-2.89, 4.77, 27.65], [-0.07, 6.41, 27.5], [0.25, 8.78, 27.41], [-4.21, 5.77, 27.45], [-0.56, 1.39, 27.26], [0.72, 3.64, 27.2], [-2.22, 11.39, 26.78], [-3.48, 6.87, 26.49], [-0.02, 2.56, 26.23], [-1.48, 5.74, 25.68], [-1.26, 8.45, 25.43], [-1.42, 3.11, 25.59], [-3.25, 9.2, 26.24], [-5.3, 8.64, 25.13]], "largest_force_eV_per_A": 0.051}, "run_times": ["structure search with the learned potential PET-MAD and D3 (164 atoms): 493 s on 16 vCPUs (AMD EPYC).", "r²SCAN+rVV10 potentials and edges of a bulk crystal in our DFT code, 2 runs (4 to 32 atoms): 5 to 19 s each on 16 vCPUs (AMD EPYC, Intel Xeon).", "HSE06 band edges of a bulk crystal in our DFT code (4 atoms): 9 s on 16 vCPUs (AMD EPYC).", "HSE06 band edges of a bulk crystal in our DFT code (32 atoms): 12 s on 60 vCPUs (AMD EPYC).", "r²SCAN+rVV10 relaxation of a slab in our DFT code, 3 runs (80 to 164 atoms): 112 to 567 s each on 16 vCPUs (AMD EPYC, Intel Xeon).", "r²SCAN+rVV10 single point of a slab in our DFT code, 3 runs (80 to 164 atoms): 55 to 340 s each on 16 vCPUs (AMD EPYC, Intel Xeon)."]}